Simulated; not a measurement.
{"property": "binding of a point defect to a dislocation", "host": "Nb", "host_structure": "bcc", "dislocation": "1/2⟨111⟩ screw dislocation", "burgers_vector": "1/2⟨111⟩, 2.83 Å long", "line": "⟨111⟩", "defect": "interstitial N", "series": ["Interstitials at the 1/2⟨111⟩ screw dislocation in Nb, by defect", "Interstitial N at the dislocations of Nb, by dislocation", "Interstitial N at the 1/2⟨111⟩ screw dislocation in bcc elements, by host"], "definition": "The defect's energy in the perfect crystal less that at its best place found at the core, each over the same cell without it, so that a positive value means attraction. The defect is defined by the atoms added and removed, and may take any shape.", "cell": "A periodic cell of 405 atoms, 8.5 Å long along the line, has two straight dislocations of opposite sign. Each lies 20 Å from the nearest other, and the cell was strained to cancel its mean normal stresses across the line, which leaves shear stresses of up to 0.1 GPa. One dislocation takes the defect.", "method": "Plane-wave PAW DFT in our DFT code, at 0 K, with no vibrations or spin–orbit coupling. Every run has a cutoff of 330 eV (the middle of its fade, and below the program's default for many elements) and Gaussian smearing of 0.25 eV. PBEsol relaxed the structures, at its own lattice. The values in r²SCAN and RPBE are single points on those, scaled to each one's own volume. Each supercell's energy follows our DFT code's search for lower electronic states, magnetic ones included. The reference is a perfect supercell of 216 atoms with the same length along the line. Forces are under 0.02 eV/Å, with the atoms over 11 Å across the line from the defect held, on a 1×1×2 k-mesh that is shifted by a quarter step. Half-shifted meshes of 2×2×7 and 3×3×7 in the two cells, run from the same moments with no new search, change PBEsol's binding by +0.05 eV, which is added to each method's value. They also decide between places within 0.08 eV.", "search": "At the core the learned potential PET-MAD made 85 relaxations, from unlike hollows and other places and from random leaps. DFT relaxed 4 structures: the lowest of those. The perfect crystal was searched likewise, with 1 in DFT.", "known_errors": "This kind of calculation narrowly missed its check against measurements. r²SCAN gave 9 of 13 bindings within a factor of 1.5 (median error 18%), while H in Al, N in Fe, O in Ta and Ag in Al were 36 to 70% too weak. Differences between like cases had 13 of 16 signs right, but a median error of 53%, where 50% was allowed. That covers only the hosts Al, Fe, Ni, Cu, Ag, Ta and W. In a test with embedded-atom potentials, this cell bound a vacancy 1% more strongly in W and 7% more strongly in Fe than a cell over twice as wide. In 5 DFT repeats, a line at least half as long again changed the binding by 0.015 eV (3%) on average. In 11 random cases, a search twice as wide and from another seed changed none by over 0.03 eV (3%). On nine bindings in Al, Cu, Mo and W, eight of them in smaller cells, r²SCAN in VASP differed by 0.012 eV (2%) on average, and by at most 0.035 eV (9%). On 27 in Al, Nb and Ta it differed by 0.029 eV (4%) on average, and most for Fe, whose moments differed too: by 0.12 eV (14%) in Ta, and by 0.23 eV in Nb, where our DFT code found no binding. In 58 tests of r²SCAN, PBEsol and RPBE on small cells, these settings gave forces within 0.5% of those at 600 eV with the default cores.", "binding_energy_eV": {"PBEsol": 0.16, "r²SCAN": 0.12, "RPBE": 0.16}, "agreement": "All find attraction. They span 0.04 eV, or 27% of their mean size.", "by_place": {"about": "PBEsol's binding at each unlike place that it relaxed, on the relaxations' mesh, plus the finer meshes' change of the best place's binding. So the other rows can be 0.1 eV off.", "columns": ["x from the core's middle (Å)", "y", "the clean site's volume (% over the crystal's)", "nearest atoms", "binding (eV)"], "rows": [[-3.2, -1.7, 1.1, "6 Nb at 2.06–2.22 Å", 0.16], [-1.9, 0.6, 1.8, "6 Nb at 2.07–2.25 Å", -0.01]]}, "structures_in_PBEsol": {"about": "Of the main states. Atoms are given in Å from the guest, with z along the line, and at the core y normal to {110}. The crystal's nearest neighbours are 2.83 Å apart. An interstitial's clean site is the six nearest atoms of the clean cell. A Löwdin charge depends on its basis, and suits only a comparison of the two places.", "clean_core": {"atoms_unlike_the_crystal's_by_common_neighbour_analysis_in_2.83_ang_of_line": {"other": 3}}, "at_the_core": {"ang_from_the_core's_middle": 3.7, "clean_site's_Voronoi_volume_percent_over_the_crystal's": 1.1, "nearest_atoms": "6 Nb at 2.06–2.22 Å", "host_atoms_that_moved_over_0.3_bonds": 0, "Lowdin_charge_e": -0.6, "moment_added_to_the_cell_muB": 0.0, "atoms": ["N 0.00 0.00 0.00", "Nb 0.79 -1.38 1.31", "Nb -0.78 1.38 -1.32", "Nb -0.67 1.15 1.68", "Nb 0.64 -1.17 -1.69", "Nb 1.92 1.08 0.00", "Nb -1.95 -1.07 0.00", "Nb -0.70 -3.46 -0.76", "Nb 0.70 3.53 0.43", "Nb -3.35 1.23 0.75", "Nb 3.42 -1.21 -0.44", "Nb 2.01 1.15 -2.85", "Nb 2.04 1.11 2.85", "Nb -2.05 -1.15 2.84", "Nb -2.07 -1.12 -2.85", "Nb 2.08 -3.52 0.37", "Nb -1.98 3.59 -0.37", "Nb -0.73 -3.50 2.11", "Nb -3.40 1.23 -2.11", "Nb 0.67 -1.20 4.00", "Nb -0.69 1.18 -4.01"]}, "in_the_perfect_crystal": {"nearest_atoms": "6 Nb at 2.02–2.21 Å", "host_atoms_that_moved_over_0.3_bonds": 0, "Lowdin_charge_e": -0.6, "moment_added_to_the_cell_muB": 0.0, "atoms": ["N 0.00 0.00 0.00", "Nb 0.82 1.43 1.18", "Nb -0.82 -1.42 -1.18", "Nb -0.64 -1.11 1.79", "Nb 0.64 1.12 -1.79", "Nb 1.91 -1.10 0.00", "Nb -1.92 1.11 0.00", "Nb 2.02 -1.14 2.84", "Nb 2.00 -1.18 -2.84", "Nb -2.00 1.18 2.84", "Nb -3.36 -1.17 0.91", "Nb 3.35 1.18 -0.91", "Nb -2.02 1.14 -2.84", "Nb 0.67 -3.49 0.91", "Nb -0.67 3.50 -0.91", "Nb 0.68 1.19 3.87", "Nb -2.05 -3.55 -0.03", "Nb -0.68 -1.18 -3.87", "Nb 2.05 3.56 0.03", "Nb 3.42 1.19 1.95", "Nb -3.42 -1.19 -1.95", "Nb 0.68 -3.55 -1.96", "Nb -0.68 3.56 1.96"]}}, "run_times": ["PBEsol relaxation of the host alone in the dipole's cell, with a search for lower electronic states, in our DFT code (405 atoms): 86 s on one H200.", "a search of a defect's sites and shapes, with the learned potential PET-MAD, 2 runs (216 to 405 atoms): 261 to 372 s each on 16 vCPUs (AMD EPYC).", "PBEsol relaxation of the defect in the dipole's cell, with a search for lower electronic states, in our DFT code, 4 runs (406 atoms): 82 to 101 s each on one H100.", "PBEsol single point of the host alone in the dipole's cell, on a finer mesh, in our DFT code (405 atoms): 27 s on one H200.", "PBEsol single point of the defect in the dipole's cell, on a finer mesh, in our DFT code (406 atoms): 31 s on one H100.", "r²SCAN single point of the defect in the dipole's cell, with a search for lower electronic states, in our DFT code (406 atoms): 127 s on one H100.", "r²SCAN single point of the host alone in the dipole's cell, with a search for lower electronic states, in our DFT code (405 atoms): 124 s on one H100.", "RPBE single point of the defect in the dipole's cell, with a search for lower electronic states, in our DFT code (406 atoms): 71 s on one H100.", "RPBE single point of the host alone in the dipole's cell, with a search for lower electronic states, in our DFT code (405 atoms): 76 s on one H200.", "PBEsol relaxation of the host alone in the perfect supercell, with a search for lower electronic states, in our DFT code (216 atoms): 707 s on 16 vCPUs (AMD EPYC).", "PBEsol relaxation of the defect in the perfect supercell, with a search for lower electronic states, in our DFT code (217 atoms): 29 s on one H100.", "PBEsol single point of the host alone in the perfect supercell, on a finer mesh, in our DFT code (216 atoms): 22 s on one H200.", "PBEsol single point of the defect in the perfect supercell, on a finer mesh, in our DFT code (217 atoms): 22 s on one H100.", "r²SCAN single point of the defect in the perfect supercell, with a search for lower electronic states, in our DFT code (217 atoms): 41 s on one H100.", "r²SCAN single point of the host alone in the perfect supercell, with a search for lower electronic states, in our DFT code (216 atoms): 1,597 s on 16 vCPUs (AMD EPYC).", "RPBE single point of the defect in the perfect supercell, with a search for lower electronic states, in our DFT code (217 atoms): 26 s on one H100.", "RPBE single point of the host alone in the perfect supercell, with a search for lower electronic states, in our DFT code (216 atoms): 891 s on 16 vCPUs (AMD EPYC)."]}